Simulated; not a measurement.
{"formula": "Na7O2At3", "space_group": "I4/mmm", "property": "effective masses", "method": {"name": "r²SCAN without spin–orbit coupling or phonons, as the bare bands' conductivity masses, averaged over each edge's carriers at 300 K", "program": "The DFT code and BoltzTraP2 26.3.1"}, "notes": ["A carrier's mass is the harmonic mean over directions.", "The distance to the next band is the least at one k-point, among the states within 0.1 eV of the edge.", "Spin–orbit coupling on its heavy atoms can change the masses markedly.", "The remaining notes are on the crystal's structure and ground state.", "Nearly all the compounds of At from which the hull is built are copies of like elements' compounds, so a missing competing phase is likelier than usual.", "Spin–orbit coupling, left out unless a result names it, is strong in At. In our r²SCAN tests it raised four astatides' formation energies by 0.2 eV per At atom, lowered KAtF₄'s by as much, and narrowed the astatides' gaps by up to 0.9 eV.", "The gap in r²SCAN is typically 20 to 30% too narrow, by our tests.", "With spin–orbit coupling a gap in r²SCAN is usually too narrow, so it needn't be nearer the real one than the gap without."], "caution": "Some of these results are doubtful; see the notes after them.", "structure": {"cell": {"a": 4.719, "c": 25.92}, "sites": [["Na", "2a", 0, 0, 0], ["Na", "4e", 0, 0, 0.178], ["Na", "8g", 0, 0.5, 0.0921], ["O", "4e", 0, 0, 0.0907], ["At", "2b", 0, 0, 0.5], ["At", "4e", 0, 0, 0.3111]], "relaxed_in": "r²SCAN", "starting_structure": "a guess, made by putting other elements into another crystal's structure, with its cell estimated from like compounds, by learned potentials and a fit to DFT's volumes"}, "values": {"electron_mass_mₑ": 0.24, "electron_density_of_states_mass_mₑ": 0.23, "effective_density_of_conduction_states_at_300_K_per_cm3": 2.8e+18, "conduction_bottom_at": "Γ", "distance_to_the_next_conduction_band_eV": 1.38, "hole_mass_mₑ": 6.1, "hole_masses_by_direction_mₑ": {"in the ab plane": 4.6, "along c": 16}, "hole_density_of_states_mass_mₑ": 7.4, "effective_density_of_valence_states_at_300_K_per_cm3": 5e+20, "valence_top_at": "Γ", "distance_to_the_next_valence_band_eV": 0.0}, "ground_state": {"method": "r²SCAN", "program": "dft", "energy_above_hull_meV_per_atom": 4, "magnetic_order": "none"}, "notes_on_the_results": {"notes": ["Two bands meet at the valence top, to within 5 meV."], "on_the_method": {"known_error": "We have no test on bands as narrow as its holes', whose masses depend strongly on the functional, and whose real carriers often hop as small polarons."}}, "run_times": {"this_property": ["r²SCAN single point with band energies, 2 runs (12 atoms, 49 k-points): 12 s (bands at 30 k-points) and 16 s (bands at 36 k-points) on 4 vCPUs (AMD EPYC).", "r²SCAN single point with band energies, 4 runs (12 atoms, 49 k-points): from 14 s (bands at 100 k-points) to 38 s (bands at 320 k-points) on 16 vCPUs, summing to 86 s.", "BoltzTraP2, band interpolation and Boltzmann transport (12 atoms, 7 bands, 210 irreducible k-points): 11 s on 4 vCPUs (Intel Xeon).", "Together these used 26 vCPU-minutes."]}}